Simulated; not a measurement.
{"material": "F-43m AlAs(110) on Fm-3m KBr(110)", "family": "junctions of semiconductors and insulators", "design": {"substrate": "KBr", "film": "AlAs", "fit": 1}, "method": "One abrupt interface between two stoichiometric slabs in vacuum, at 0 K, with the film strained to the substrate. Indices are on the axes of each space group's standard setting. Each crystal was relaxed beforehand in r²SCAN+rVV10 in VASP. The learned potential PET-MAD ranked its faces and endings, and with D3 chose the arrangement, and but for magnetic metals and some other magnets set the film's thinning and inner displacements and each slab's far face, which DFT holds as they are. r²SCAN+rVV10 in our DFT code (PAW, 480 eV, dipole correction) relaxed up to 6 Å on each side of the interface, and the same atoms of each slab alone, for up to three pairs of endings. The values are those of the pair with the highest work of separation less the cost of its two cuts, which is the potential's less what the bare slabs gain in DFT. Band edges are those of the unstrained bulk crystals in HSE06, plus any spin–orbit shift from r²SCAN in VASP, lined up by the atoms' potentials in each slab's middle, and followed to the interface along any field there.", "check_against_measurements": {"summary": "The valence offsets were compared with published measurements on 103 pairs, whatever face was measured, and the conduction offsets on 40, many of them derived from measured gaps. They were 0.91 and 0.93 eV off (root mean square). Half of the valence offsets were within 0.38 eV, but 19 missed by over 1 eV, and the worst by 3.9 eV. Sorted afterwards, those with a face that is said to be made neutral by a partly filled plane, or with a warning of a field, did no better than predicting no change, and those with a gap of over 6 eV were about 1.2 eV off. The work and the dipole are unchecked. About a fifth of the library was added after this comparison: most of its magnets, ordered alloys and semimetals, every crystal of over 24 atoms, and those with Pr, Nd or a noble gas.", "properties": {"valence offset": {"bar": "missed, with a mean error in a change of 0.92 eV, against a bar of 0.35 and 1.76 for predicting no change", "least_change_taken_as_resolved": "0.95 eV"}, "conduction offset": {"bar": "missed, with a mean error in a change of 0.70 eV, against a bar of 0.35 and 1.42 for predicting no change", "least_change_taken_as_resolved": "0.95 eV"}}}, "known_limit": "Our DFT code often warns that a k-mesh, which is shifted off Γ, lacks the crystal's symmetry. For 107 bulk crystals with that warning, the HSE06 gaps were within 0.1 eV of VASP's. Its effect on the slabs is untested.", "warnings": ["Nothing tests how far the two crystals would react in time, or whether this interface could be grown. Other faces, endings or oxygen contents can give very different values."], "caution": "Some of these results are doubtful; see the notes after them.", "substrate": {"formula": "KBr", "space_group": "Fm-3m", "lattice_lengths_A": [6.545, 6.545, 6.545], "face": "(110)", "cells_in_the_ending": 1, "outer_planes_before_relaxing": "KBr, KBr at 2.3 Å", "on_the_relaxed_bare_face": "each element's outermost atom lies at a depth of 0.0 Å for Br and 0.1 Å for K", "hse06_gap_eV": 5.52, "r2scan_rvv10_gap_without_spin_orbit_coupling_eV": 5.05, "spin_orbit_coupling_included": true, "bare_ionisation_energy_eV": 6.5, "bare_electron_affinity_eV": 0.98}, "film": {"formula": "AlAs", "space_group": "F-43m", "lattice_lengths_A": [5.667, 5.667, 5.667], "face": "(110)", "cells_in_the_ending": 1, "outer_planes_before_relaxing": "AlAs, AlAs at 2.0 Å", "on_the_relaxed_bare_face": "each element's outermost atom lies at a depth of 0.0 Å for As and 0.7 Å for Al", "note": "The lattice lengths are the unstrained crystal's, and the bare levels the strained film's.", "hse06_gap_eV": 1.98, "r2scan_rvv10_gap_without_spin_orbit_coupling_eV": 1.76, "spin_orbit_coupling_included": true, "bare_ionisation_energy_eV": 5.74, "bare_electron_affinity_eV": 3.76}, "fit": "4 cells of AlAs(110) on 3 of KBr(110), with [1-10] along [1-1-2], in 90.9 Å² and 120 atoms; the film is strained by +0.0% and +0.0% in the plane and +0.0% along its normal", "values": {"valence_offset_eV": 2.07, "conduction_offset_eV": -1.47, "work_of_separation_J_per_m2": 0.3, "shortest_distance_across_A": 2.41, "interface_dipole_eV": 1.31, "alignment": "straddling (type I), with the lower conduction edge in AlAs and the higher valence edge in AlAs"}, "standard_errors": {}, "definitions": {"valence_offset_eV": "The film's valence edge less the substrate's.", "conduction_offset_eV": "The film's conduction edge less the substrate's.", "work_of_separation_J_per_m2": "The energy to part the interface into two relaxed slabs, with the film still strained.", "shortest_distance_across_A": "The shortest distance between an atom of the substrate and one of the film.", "interface_dipole_eV": "How far joining raises the film's levels against the substrate's, from where a common vacuum level puts them."}, "search": ["the learned potential PET-MAD, with D3's dispersion, relaxed 32 placings, and has a work of separation of 0.31 J/m² for this one", "KBr ends, before relaxing and in one cell of its face, in KBr, KBr at 2.3 Å", "AlAs ends, before relaxing and in one cell of its face, in AlAs, AlAs at 2.0 Å"], "other_endings": [], "bonding": "shortest distance across 2.41 Å (Al–Br, the film's atom first); contacts within 1.17 times their covalent radii and 0.7 Å of both atoms' shortest: Al–Br 1.1 per nm² at 2.41 Å, As–K 2.2 per nm² at 3.36–3.39 Å, Al–K 1.1 per nm² at 3.77 Å", "structure": {"cell_A": [[4.628, 6.545, 0.0], [-9.256, 6.545, 0.0], [0.0, 0.0, 50.4]], "symbols": "K Br K Br K Br K Br K Br K Br K Br K Br K Br K Br K Br K Br K Br K Br K Br K Br K Br K Br K Br K Br K Br K Br K Br K Br Al As Al As Al As Al As Al As Al As Al As Al As Al As Al As Al As Al As Al As Al As Al As Al As Al As Al As Al As Al As Al As Al As Al As Al As Al As Al As Al As Al As Al As Al As Al As Al As Al As Al As Al As Al As", "substrate_atoms": 48, "positions_from_the_learned_potential_A": [[-2.32, 9.81, 7.52], [-2.3, 6.54, 7.46], [0.01, 6.55, 9.69], [-4.63, 9.82, 9.73], [-2.31, 9.82, 12.06], [-2.31, 6.55, 12.06], [-4.63, 6.55, 14.37], [-0.0, 9.82, 14.37], [-2.31, 9.82, 16.68], [-2.31, 6.55, 16.68], [-4.63, 6.55, 19.0], [-4.63, 9.82, 19.0], [-2.21, 9.83, 21.25], [-2.21, 6.53, 21.43], [-4.94, 6.67, 23.61], [-4.53, 9.71, 23.2], [2.31, 3.27, 7.52], [-6.93, 6.54, 7.46], [-4.62, 6.55, 9.69], [-0.0, 3.27, 9.73], [2.31, 3.27, 12.06], [-6.94, 6.55, 12.06], [0.0, 0.0, 14.37], [-4.63, 9.82, 14.37], [2.31, 3.27, 16.68], [-6.94, 6.55, 16.68], [0.0, 0.0, 19.0], [-0.0, 3.27, 19.0], [2.3, 3.26, 21.32], [-7.07, 6.56, 21.28], [-4.67, 12.63, 23.87], [1.37, 2.15, 24.73], [-2.32, 3.27, 7.52], [2.33, 6.54, 7.46], [-9.25, 6.55, 9.69], [-4.63, 3.27, 9.73], [-2.31, 3.27, 12.06], [2.31, 6.55, 12.06], [0.0, 6.55, 14.37], [-0.0, 3.27, 14.37], [-2.31, 3.27, 16.68], [2.31, 6.55, 16.68], [0.0, 6.55, 19.0], [-4.63, 3.27, 19.0], [-2.34, 3.31, 21.31], [2.29, 6.57, 21.49], [0.06, 7.03, 23.88], [-4.57, 3.55, 23.5], [-0.05, 2.66, 42.25], [-4.47, 8.24, 42.94], [-5.47, 8.95, 40.82], [-7.79, 8.14, 40.71], [0.29, 2.42, 38.7], [-4.35, 8.16, 38.75], [-5.49, 8.96, 36.72], [-7.8, 8.14, 36.72], [0.3, 2.41, 34.72], [-4.33, 8.14, 34.72], [-5.49, 8.96, 32.72], [-7.8, 8.14, 32.72], [0.29, 2.42, 30.71], [-4.34, 8.15, 30.7], [-5.5, 8.92, 28.66], [-7.84, 8.19, 28.68], [0.17, 2.58, 26.76], [-4.43, 8.19, 26.57], [-4.68, 5.94, 42.25], [0.16, 4.97, 42.94], [-0.85, 5.68, 40.82], [-3.16, 4.86, 40.71], [-4.34, 5.7, 38.7], [0.28, 4.89, 38.75], [-0.86, 5.69, 36.72], [-3.17, 4.87, 36.72], [-4.33, 5.69, 34.72], [0.3, 4.87, 34.72], [-0.86, 5.69, 32.72], [-3.17, 4.87, 32.72], [-4.35, 5.69, 30.75], [0.29, 4.88, 30.71], [-0.86, 5.7, 28.68], [-3.15, 4.82, 28.77], [-4.68, 5.91, 27.29], [0.13, 5.02, 26.58], [2.26, 5.94, 42.25], [-6.78, 4.97, 42.94], [-7.79, 5.68, 40.82], [-5.48, 11.41, 40.71], [2.6, 5.7, 38.7], [-6.67, 4.89, 38.75], [-7.8, 5.69, 36.72], [-5.49, 11.41, 36.72], [2.61, 5.69, 34.72], [-6.64, 4.87, 34.72], [-7.8, 5.69, 32.72], [-5.49, 11.41, 32.72], [2.6, 5.69, 30.74], [-6.67, 4.9, 30.69], [-7.81, 5.74, 28.63], [-5.48, 11.39, 28.74], [2.25, 5.94, 27.23], [-6.77, 4.98, 26.52], [-2.37, 9.21, 42.25], [-2.15, 1.69, 42.94], [-3.16, 2.41, 40.82], [-0.85, 8.14, 40.71], [-2.03, 8.97, 38.7], [-2.04, 1.61, 38.75], [-3.17, 2.41, 36.72], [-0.86, 8.14, 36.72], [-2.02, 8.96, 34.72], [-2.02, 1.6, 34.72], [-3.17, 2.41, 32.72], [-0.86, 8.14, 32.72], [-2.02, 8.99, 30.74], [-2.02, 1.6, 30.69], [-3.11, 2.37, 28.6], [-0.83, 8.16, 28.75], [-2.35, 9.22, 27.22], [-2.11, 1.65, 26.47]], "relaxed_positions_A": [[-2.32, 9.81, 7.52], [-2.3, 6.54, 7.46], [0.01, 6.55, 9.69], [-4.63, 9.82, 9.73], [-2.31, 9.82, 12.06], [-2.31, 6.55, 12.06], [-4.63, 6.55, 14.37], [0.0, 9.82, 14.37], [-2.31, 9.82, 16.68], [-2.31, 6.55, 16.68], [-4.63, 6.55, 19.0], [-4.63, 9.82, 19.0], [-2.21, 9.83, 21.25], [-2.22, 6.52, 21.43], [-4.91, 6.66, 23.58], [-4.53, 9.72, 23.22], [2.31, 3.27, 7.52], [-6.93, 6.54, 7.46], [-4.62, 6.55, 9.69], [-0.0, 3.27, 9.73], [2.31, 3.27, 12.06], [-6.94, 6.55, 12.06], [0.0, 0.0, 14.37], [-4.63, 9.82, 14.37], [2.31, 3.27, 16.68], [-6.94, 6.55, 16.68], [0.0, 0.0, 19.0], [0.0, 3.27, 19.0], [2.31, 3.26, 21.3], [-7.07, 6.56, 21.27], [-4.66, 12.66, 23.82], [1.38, 2.17, 24.71], [-2.32, 3.27, 7.52], [2.33, 6.54, 7.46], [-9.25, 6.55, 9.69], [-4.63, 3.27, 9.73], [-2.31, 3.27, 12.06], [2.31, 6.55, 12.06], [0.0, 6.55, 14.37], [0.0, 3.27, 14.37], [-2.31, 3.27, 16.68], [2.31, 6.55, 16.68], [0.0, 6.55, 19.0], [-4.63, 3.27, 19.0], [-2.35, 3.3, 21.32], [2.28, 6.56, 21.49], [0.03, 7.0, 23.85], [-4.57, 3.54, 23.54], [-0.06, 2.67, 42.26], [-4.47, 8.24, 42.95], [-5.48, 8.96, 40.83], [-7.79, 8.14, 40.71], [0.28, 2.43, 38.71], [-4.35, 8.16, 38.75], [-5.49, 8.96, 36.73], [-7.8, 8.15, 36.73], [0.3, 2.42, 34.73], [-4.33, 8.15, 34.73], [-5.49, 8.96, 32.72], [-7.8, 8.15, 32.72], [0.29, 2.42, 30.71], [-4.34, 8.15, 30.7], [-5.5, 8.92, 28.65], [-7.84, 8.19, 28.67], [0.17, 2.58, 26.75], [-4.43, 8.19, 26.56], [-4.68, 5.94, 42.26], [0.16, 4.97, 42.95], [-0.85, 5.69, 40.83], [-3.17, 4.87, 40.71], [-4.34, 5.7, 38.71], [0.27, 4.89, 38.75], [-0.86, 5.69, 36.73], [-3.17, 4.87, 36.73], [-4.33, 5.69, 34.73], [0.3, 4.87, 34.73], [-0.86, 5.69, 32.72], [-3.17, 4.87, 32.72], [-4.35, 5.69, 30.75], [0.28, 4.89, 30.71], [-0.86, 5.71, 28.67], [-3.15, 4.82, 28.77], [-4.67, 5.9, 27.26], [0.12, 5.02, 26.57], [2.26, 5.94, 42.26], [-6.78, 4.97, 42.95], [-7.79, 5.69, 40.83], [-5.48, 11.42, 40.71], [2.6, 5.7, 38.71], [-6.67, 4.89, 38.75], [-7.8, 5.69, 36.73], [-5.49, 11.42, 36.73], [2.61, 5.69, 34.73], [-6.65, 4.87, 34.73], [-7.8, 5.69, 32.72], [-5.49, 11.42, 32.72], [2.6, 5.69, 30.74], [-6.68, 4.9, 30.69], [-7.81, 5.73, 28.63], [-5.48, 11.39, 28.73], [2.24, 5.93, 27.21], [-6.78, 4.98, 26.51], [-2.37, 9.22, 42.26], [-2.15, 1.7, 42.95], [-3.16, 2.41, 40.83], [-0.85, 8.14, 40.71], [-2.03, 8.98, 38.71], [-2.04, 1.62, 38.75], [-3.17, 2.42, 36.73], [-0.86, 8.15, 36.73], [-2.02, 8.96, 34.73], [-2.02, 1.6, 34.73], [-3.17, 2.42, 32.72], [-0.86, 8.15, 32.72], [-2.03, 8.99, 30.74], [-2.03, 1.6, 30.69], [-3.11, 2.37, 28.6], [-0.83, 8.16, 28.75], [-2.34, 9.22, 27.19], [-2.11, 1.66, 26.46]], "largest_force_eV_per_A": 0.021}, "notes_on_the_results": {"warnings": ["The joined cell has rearranged, moving an atom of Br in KBr by 2.1 Å, and another search could end elsewhere."]}, "run_times": ["structure search with the learned potential PET-MAD and D3 (120 atoms): 235 s on 16 vCPUs (AMD EPYC).", "r²SCAN+rVV10 potentials and edges of a bulk crystal in our DFT code, 2 runs (2 atoms): 4 s each on 16 vCPUs (AMD EPYC).", "HSE06 band edges of a bulk crystal in our DFT code, 2 runs (2 atoms): 6 to 13 s each on 16 vCPUs (AMD EPYC, Intel Xeon).", "r²SCAN+rVV10 relaxation of a slab in our DFT code, 3 runs (48 to 120 atoms): 25 to 449 s each on 16 vCPUs (Intel Xeon).", "r²SCAN+rVV10 single point of a slab in our DFT code, 3 runs (48 to 120 atoms): 49 to 242 s each on 16 vCPUs (Intel Xeon)."]}